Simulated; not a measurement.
{"material": "F-43m InP(110) on Fm-3m ZrO₂(110)", "family": "junctions of semiconductors and insulators", "design": {"substrate": "ZrO2 Fm-3m", "film": "InP", "fit": 1}, "method": "One abrupt interface between two stoichiometric slabs in vacuum, at 0 K, with the film strained to the substrate. Indices are on the axes of each space group's standard setting. Each crystal was relaxed beforehand in r²SCAN+rVV10 in VASP. The learned potential PET-MAD ranked its faces and endings, and with D3 chose the arrangement, and but for magnetic metals and some other magnets set the film's thinning and inner displacements and each slab's far face, which DFT holds as they are. r²SCAN+rVV10 in our DFT code (PAW, 480 eV, dipole correction) relaxed up to 6 Å on each side of the interface, and the same atoms of each slab alone, for up to three pairs of endings. The values are those of the pair with the highest work of separation less the cost of its two cuts, which is the potential's less what the bare slabs gain in DFT. Band edges are those of the unstrained bulk crystals in HSE06, plus any spin–orbit shift from r²SCAN in VASP, lined up by the atoms' potentials in each slab's middle, and followed to the interface along any field there.", "check_against_measurements": {"summary": "The valence offsets were compared with published measurements on 103 pairs, whatever face was measured, and the conduction offsets on 40, many of them derived from measured gaps. They were 0.91 and 0.93 eV off (root mean square). Half of the valence offsets were within 0.38 eV, but 19 missed by over 1 eV, and the worst by 3.9 eV. Sorted afterwards, those with a face that is said to be made neutral by a partly filled plane, or with a warning of a field, did no better than predicting no change, and those with a gap of over 6 eV were about 1.2 eV off. The work and the dipole are unchecked. About a fifth of the library was added after this comparison: most of its magnets, ordered alloys and semimetals, every crystal of over 24 atoms, and those with Pr, Nd or a noble gas.", "properties": {"valence offset": {"bar": "missed, with a mean error in a change of 0.92 eV, against a bar of 0.35 and 1.76 for predicting no change", "least_change_taken_as_resolved": "0.95 eV"}, "conduction offset": {"bar": "missed, with a mean error in a change of 0.70 eV, against a bar of 0.35 and 1.42 for predicting no change", "least_change_taken_as_resolved": "0.95 eV"}}}, "known_limit": "Our DFT code often warns that a k-mesh, which is shifted off Γ, lacks the crystal's symmetry. For 107 bulk crystals with that warning, the HSE06 gaps were within 0.1 eV of VASP's. Its effect on the slabs is untested.", "warnings": ["Nothing tests how far the two crystals would react in time, or whether this interface could be grown. Other faces, endings or oxygen contents can give very different values."], "caution": "Some of these results are doubtful; see the notes after them.", "substrate": {"formula": "ZrO2", "space_group": "Fm-3m", "lattice_lengths_A": [5.081, 5.081, 5.081], "face": "(110)", "cells_in_the_ending": 1, "outer_planes_before_relaxing": "ZrO₂, ZrO₂ at 1.8 Å", "on_the_relaxed_bare_face": "each element's outermost atom lies at a depth of 0.0 Å for O and 0.3 Å for Zr", "hse06_gap_eV": 5.0, "r2scan_rvv10_gap_without_spin_orbit_coupling_eV": 3.89, "spin_orbit_coupling_included": true, "bare_ionisation_energy_eV": 6.54, "bare_electron_affinity_eV": 1.55}, "film": {"formula": "InP", "space_group": "F-43m", "lattice_lengths_A": [5.886, 5.886, 5.886], "face": "(110)", "cells_in_the_ending": 1, "outer_planes_before_relaxing": "InP, InP at 2.1 Å", "on_the_relaxed_bare_face": "each element's outermost atom lies at a depth of 0.0 Å for P and 0.7 Å for In", "note": "The lattice lengths are the unstrained crystal's, and the bare levels the strained film's.", "hse06_gap_eV": 1.38, "r2scan_rvv10_gap_without_spin_orbit_coupling_eV": 1.06, "spin_orbit_coupling_included": true, "bare_ionisation_energy_eV": 5.6, "bare_electron_affinity_eV": 4.22}, "fit": "3 cells of InP(110) on 4 of ZrO₂(110), with [1-1-2] along [1-10], in 73.0 Å² and 198 atoms; the film is strained by −0.3% and −0.3% in the plane and +0.4% along its normal", "values": {"valence_offset_eV": 2.68, "conduction_offset_eV": -0.93, "work_of_separation_J_per_m2": 0.78, "shortest_distance_across_A": 2.08, "interface_dipole_eV": 1.74, "alignment": "straddling (type I), with the lower conduction edge in InP and the higher valence edge in InP"}, "standard_errors": {}, "definitions": {"valence_offset_eV": "The film's valence edge less the substrate's.", "conduction_offset_eV": "The film's conduction edge less the substrate's.", "work_of_separation_J_per_m2": "The energy to part the interface into two relaxed slabs, with the film still strained.", "shortest_distance_across_A": "The shortest distance between an atom of the substrate and one of the film.", "interface_dipole_eV": "How far joining raises the film's levels against the substrate's, from where a common vacuum level puts them."}, "search": ["the learned potential PET-MAD, with D3's dispersion, relaxed 32 placings, and has a work of separation of 0.85 J/m² for this one", "ZrO₂ ends, before relaxing and in one cell of its face, in ZrO₂, ZrO₂ at 1.8 Å", "InP ends, before relaxing and in one cell of its face, in InP, InP at 2.1 Å"], "other_endings": [], "bonding": "shortest distance across 2.08 Å (In–O, the film's atom first); contacts within 1.17 times their covalent radii and 0.7 Å of both atoms' shortest: In–O 2.7 per nm² at 2.08–2.20 Å, P–Zr 2.7 per nm² at 2.77–2.83 Å", "structure": {"cell_A": [[7.185, 0.0, 0.0], [0.0, 10.161, 0.0], [0.0, 0.0, 56.0]], "symbols": "Zr O O Zr O O Zr O O Zr O O Zr O O Zr O O Zr O O Zr O O Zr O O Zr O O Zr O O Zr O O Zr O O Zr O O Zr O O Zr O O Zr O O Zr O O Zr O O Zr O O Zr O O Zr O O Zr O O Zr O O Zr O O Zr O O Zr O O Zr O O Zr O O Zr O O Zr O O Zr O O Zr O O Zr O O Zr O O Zr O O Zr O O Zr O O Zr O O Zr O O Zr O O Zr O O Zr O O Zr O O In P In P In P In P In P In P In P In P In P In P In P In P In P In P In P In P In P In P In P In P In P In P In P In P In P In P In P In P In P In P In P In P In P", "substrate_atoms": 132, "positions_from_the_learned_potential_A": [[0.0, 10.16, 7.37], [1.8, 1.23, 7.1], [1.8, 3.86, 7.1], [1.8, 2.54, 8.76], [0.0, 3.8, 8.94], [0.0, 1.27, 8.94], [7.18, 0.0, 10.81], [1.8, 1.27, 10.73], [1.8, 3.82, 10.73], [1.8, 2.54, 12.52], [0.0, 3.81, 12.52], [0.0, 1.27, 12.52], [0.0, 0.0, 14.32], [1.8, 1.27, 14.32], [1.8, 3.81, 14.32], [1.8, 2.54, 16.11], [0.0, 3.81, 16.11], [0.0, 1.27, 16.11], [0.0, 0.0, 17.91], [1.8, 1.27, 17.91], [1.8, 3.81, 17.91], [1.8, 2.54, 19.71], [0.0, 3.81, 19.71], [0.0, 1.27, 19.71], [0.06, 10.11, 21.41], [1.78, 1.11, 21.41], [1.85, 3.68, 21.73], [1.95, 2.66, 23.52], [6.88, 4.05, 23.42], [0.25, 1.49, 23.54], [7.02, 0.16, 25.06], [2.56, 1.66, 25.59], [1.77, 4.11, 24.87], [0.0, 5.08, 7.37], [1.8, 6.31, 7.1], [1.8, 8.94, 7.1], [1.8, 7.62, 8.76], [0.0, 8.88, 8.94], [0.0, 6.35, 8.94], [7.18, 5.08, 10.81], [1.8, 6.35, 10.73], [1.8, 8.9, 10.73], [1.8, 7.62, 12.52], [0.0, 8.89, 12.52], [0.0, 6.35, 12.52], [0.0, 5.08, 14.32], [1.8, 6.35, 14.32], [1.8, 8.89, 14.32], [1.8, 7.62, 16.11], [0.0, 8.89, 16.11], [0.0, 6.35, 16.11], [0.0, 5.08, 17.91], [1.8, 6.35, 17.91], [1.8, 8.89, 17.91], [1.8, 7.62, 19.71], [0.0, 8.89, 19.71], [0.0, 6.35, 19.71], [0.0, 5.13, 21.51], [1.78, 6.11, 21.29], [1.81, 8.75, 21.55], [1.75, 7.93, 23.56], [7.1, 9.11, 23.3], [0.11, 6.63, 23.22], [0.08, 5.32, 25.04], [1.75, 6.64, 25.27], [1.77, 9.35, 25.06], [3.59, 10.16, 7.37], [5.39, 1.23, 7.1], [5.39, 3.86, 7.1], [5.39, 2.54, 8.76], [3.59, 3.8, 8.94], [3.59, 1.27, 8.94], [3.59, 0.0, 10.81], [5.39, 1.27, 10.73], [5.39, 3.82, 10.73], [5.39, 2.54, 12.52], [3.59, 3.81, 12.52], [3.59, 1.27, 12.52], [3.59, 0.0, 14.32], [5.39, 1.27, 14.32], [5.39, 3.81, 14.32], [5.39, 2.54, 16.11], [3.59, 3.81, 16.11], [3.59, 1.27, 16.11], [3.59, 0.0, 17.91], [5.39, 1.27, 17.91], [5.39, 3.81, 17.91], [5.39, 2.54, 19.71], [3.59, 3.81, 19.71], [3.59, 1.27, 19.71], [3.56, 10.13, 21.44], [5.49, 1.18, 21.62], [5.35, 3.71, 21.43], [5.47, 2.55, 23.22], [3.91, 3.95, 23.57], [3.54, 1.37, 23.2], [3.73, 0.17, 24.91], [5.38, 1.49, 25.03], [6.61, 4.59, 26.68], [3.59, 5.08, 7.37], [5.39, 6.31, 7.1], [5.39, 8.94, 7.1], [5.39, 7.62, 8.76], [3.59, 8.88, 8.94], [3.59, 6.35, 8.94], [3.59, 5.08, 10.81], [5.39, 6.35, 10.73], [5.39, 8.9, 10.73], [5.39, 7.62, 12.52], [3.59, 8.89, 12.52], [3.59, 6.35, 12.52], [3.59, 5.08, 14.32], [5.39, 6.35, 14.32], [5.39, 8.89, 14.32], [5.39, 7.62, 16.11], [3.59, 8.89, 16.11], [3.59, 6.35, 16.11], [3.59, 5.08, 17.91], [5.39, 6.35, 17.91], [5.39, 8.89, 17.91], [5.39, 7.62, 19.71], [3.59, 8.89, 19.71], [3.59, 6.35, 19.71], [3.58, 5.11, 21.47], [5.37, 6.26, 21.6], [5.37, 8.79, 21.46], [5.39, 7.66, 23.33], [3.65, 9.02, 23.31], [3.37, 6.54, 23.24], [3.39, 5.41, 25.0], [5.3, 6.21, 24.88], [5.44, 9.07, 25.13], [2.46, 2.05, 48.24], [0.26, 1.07, 48.9], [6.39, 1.81, 46.67], [4.0, 0.97, 46.57], [2.79, 1.82, 44.47], [0.38, 0.98, 44.53], [6.4, 1.8, 42.42], [4.0, 0.96, 42.42], [2.81, 1.8, 40.33], [0.41, 0.96, 40.33], [6.4, 1.8, 38.24], [4.0, 0.96, 38.24], [2.81, 1.8, 36.15], [0.41, 0.96, 36.15], [6.4, 1.8, 34.07], [4.0, 0.96, 34.07], [2.79, 1.79, 31.92], [0.36, 0.97, 31.94], [6.26, 1.79, 29.83], [3.85, 1.03, 29.72], [2.46, 2.1, 27.67], [0.2, 0.95, 27.7], [4.86, 5.43, 48.24], [2.65, 4.45, 48.9], [1.6, 5.2, 46.67], [6.39, 4.35, 46.57], [5.19, 5.2, 44.47], [2.78, 4.37, 44.53], [1.61, 5.19, 42.42], [6.4, 4.35, 42.42], [5.2, 5.19, 40.33], [2.8, 4.35, 40.33], [1.61, 5.19, 38.24], [6.4, 4.35, 38.24], [5.2, 5.19, 36.15], [2.8, 4.35, 36.15], [1.61, 5.19, 34.07], [6.4, 4.35, 34.07], [5.22, 5.22, 32.01], [2.84, 4.35, 31.99], [1.75, 5.19, 29.82], [6.57, 4.29, 30.1], [5.36, 5.27, 28.16], [2.98, 4.55, 27.7], [0.07, 8.82, 48.24], [5.05, 7.84, 48.9], [4.0, 8.59, 46.67], [1.6, 7.74, 46.57], [0.4, 8.59, 44.47], [5.17, 7.75, 44.53], [4.01, 8.58, 42.42], [1.61, 7.73, 42.42], [0.41, 8.58, 40.33], [5.2, 7.73, 40.33], [4.01, 8.58, 38.24], [1.61, 7.73, 38.24], [0.41, 8.58, 36.15], [5.2, 7.73, 36.15], [4.01, 8.58, 34.07], [1.61, 7.73, 34.07], [0.38, 8.6, 32.03], [5.17, 7.77, 31.98], [3.99, 8.64, 29.86], [1.63, 7.72, 29.99], [0.06, 8.69, 28.31], [5.03, 7.75, 27.75]], "relaxed_positions_A": [[0.0, 10.16, 7.37], [1.8, 1.23, 7.1], [1.8, 3.86, 7.1], [1.8, 2.54, 8.76], [0.0, 3.8, 8.94], [0.0, 1.27, 8.94], [7.18, 0.0, 10.81], [1.8, 1.27, 10.73], [1.8, 3.82, 10.73], [1.8, 2.54, 12.52], [0.0, 3.81, 12.52], [0.0, 1.27, 12.52], [0.0, 0.0, 14.32], [1.8, 1.27, 14.32], [1.8, 3.81, 14.32], [1.8, 2.54, 16.11], [0.0, 3.81, 16.11], [0.0, 1.27, 16.11], [0.0, 0.0, 17.91], [1.8, 1.27, 17.91], [1.8, 3.81, 17.91], [1.8, 2.54, 19.71], [0.0, 3.81, 19.71], [0.0, 1.27, 19.71], [0.06, 10.11, 21.43], [1.78, 1.07, 21.37], [1.85, 3.64, 21.72], [1.94, 2.68, 23.57], [6.88, 4.05, 23.44], [0.24, 1.49, 23.5], [6.99, 0.18, 25.06], [2.5, 1.71, 25.51], [1.77, 4.16, 24.88], [0.0, 5.08, 7.37], [1.8, 6.31, 7.1], [1.8, 8.94, 7.1], [1.8, 7.62, 8.76], [0.0, 8.88, 8.94], [0.0, 6.35, 8.94], [7.18, 5.08, 10.81], [1.8, 6.35, 10.73], [1.8, 8.9, 10.73], [1.8, 7.62, 12.52], [0.0, 8.89, 12.52], [0.0, 6.35, 12.52], [0.0, 5.08, 14.32], [1.8, 6.35, 14.32], [1.8, 8.89, 14.32], [1.8, 7.62, 16.11], [0.0, 8.89, 16.11], [0.0, 6.35, 16.11], [0.0, 5.08, 17.91], [1.8, 6.35, 17.91], [1.8, 8.89, 17.91], [1.8, 7.62, 19.71], [0.0, 8.89, 19.71], [0.0, 6.35, 19.71], [-0.0, 5.12, 21.53], [1.78, 6.09, 21.28], [1.8, 8.72, 21.55], [1.74, 7.93, 23.57], [7.09, 9.11, 23.31], [0.12, 6.63, 23.2], [0.06, 5.34, 25.06], [1.74, 6.67, 25.29], [1.76, 9.38, 25.05], [3.59, 10.16, 7.37], [5.39, 1.23, 7.1], [5.39, 3.86, 7.1], [5.39, 2.54, 8.76], [3.59, 3.8, 8.94], [3.59, 1.27, 8.94], [3.59, 0.0, 10.81], [5.39, 1.27, 10.73], [5.39, 3.82, 10.73], [5.39, 2.54, 12.52], [3.59, 3.81, 12.52], [3.59, 1.27, 12.52], [3.59, 0.0, 14.32], [5.39, 1.27, 14.32], [5.39, 3.81, 14.32], [5.39, 2.54, 16.11], [3.59, 3.81, 16.11], [3.59, 1.27, 16.11], [3.59, 0.0, 17.91], [5.39, 1.27, 17.91], [5.39, 3.81, 17.91], [5.39, 2.54, 19.71], [3.59, 3.81, 19.71], [3.59, 1.27, 19.71], [3.56, 10.13, 21.45], [5.48, 1.16, 21.61], [5.36, 3.7, 21.43], [5.46, 2.55, 23.21], [3.9, 3.97, 23.57], [3.53, 1.39, 23.18], [3.69, 0.2, 24.9], [5.36, 1.51, 25.03], [6.62, 4.56, 26.66], [3.59, 5.08, 7.37], [5.39, 6.31, 7.1], [5.39, 8.94, 7.1], [5.39, 7.62, 8.76], [3.59, 8.88, 8.94], [3.59, 6.35, 8.94], [3.59, 5.08, 10.81], [5.39, 6.35, 10.73], [5.39, 8.9, 10.73], [5.39, 7.62, 12.52], [3.59, 8.89, 12.52], [3.59, 6.35, 12.52], [3.59, 5.08, 14.32], [5.39, 6.35, 14.32], [5.39, 8.89, 14.32], [5.39, 7.62, 16.11], [3.59, 8.89, 16.11], [3.59, 6.35, 16.11], [3.59, 5.08, 17.91], [5.39, 6.35, 17.91], [5.39, 8.89, 17.91], [5.39, 7.62, 19.71], [3.59, 8.89, 19.71], [3.59, 6.35, 19.71], [3.57, 5.1, 21.51], [5.37, 6.25, 21.6], [5.37, 8.78, 21.46], [5.39, 7.67, 23.34], [3.64, 9.04, 23.31], [3.36, 6.55, 23.24], [3.38, 5.43, 25.03], [5.3, 6.23, 24.86], [5.41, 9.1, 25.13], [2.55, 1.99, 48.25], [0.35, 1.01, 48.91], [6.48, 1.76, 46.69], [4.08, 0.91, 46.58], [2.88, 1.76, 44.49], [0.47, 0.92, 44.55], [6.49, 1.74, 42.44], [4.09, 0.9, 42.44], [2.9, 1.74, 40.35], [0.5, 0.9, 40.35], [6.49, 1.74, 38.26], [4.09, 0.9, 38.26], [2.9, 1.74, 36.17], [0.5, 0.9, 36.17], [6.49, 1.74, 34.08], [4.09, 0.9, 34.08], [2.87, 1.73, 31.94], [0.43, 0.91, 31.94], [6.32, 1.73, 29.86], [3.9, 0.99, 29.69], [2.47, 2.09, 27.68], [0.26, 0.87, 27.7], [4.95, 5.38, 48.25], [2.74, 4.4, 48.91], [1.69, 5.14, 46.69], [6.48, 4.3, 46.58], [5.27, 5.15, 44.49], [2.87, 4.31, 44.55], [1.7, 5.13, 42.44], [6.48, 4.29, 42.44], [5.29, 5.13, 40.35], [2.89, 4.29, 40.35], [1.7, 5.13, 38.26], [6.48, 4.29, 38.26], [5.29, 5.13, 36.17], [2.89, 4.29, 36.17], [1.7, 5.13, 34.08], [6.48, 4.29, 34.08], [5.31, 5.17, 32.04], [2.93, 4.28, 32.0], [1.83, 5.13, 29.86], [6.66, 4.22, 30.12], [5.41, 5.21, 28.22], [3.04, 4.53, 27.69], [0.16, 8.76, 48.25], [5.14, 7.78, 48.91], [4.08, 8.53, 46.69], [1.69, 7.68, 46.58], [0.48, 8.53, 44.49], [5.26, 7.7, 44.55], [4.09, 8.52, 42.44], [1.69, 7.68, 42.44], [0.5, 8.52, 40.35], [5.29, 7.68, 40.35], [4.09, 8.52, 38.26], [1.69, 7.68, 38.26], [0.5, 8.52, 36.17], [5.29, 7.68, 36.17], [4.09, 8.52, 34.08], [1.69, 7.68, 34.08], [0.47, 8.54, 32.05], [5.26, 7.71, 31.99], [4.11, 8.6, 29.86], [1.74, 7.66, 30.01], [0.18, 8.6, 28.32], [5.13, 7.68, 27.75]], "largest_force_eV_per_A": 0.061}, "notes_on_the_results": {"warnings": ["The joined cell has rearranged, moving an atom of O in ZrO₂ by 2.1 Å, and another search could end elsewhere.", "The crystals have begun to react or mix, and the values include that. These atoms have lost at least half of their shortest bonds to their own crystal, and are bonded to the other: 1 O of ZrO₂ (from Zr to In)."]}, "run_times": ["structure search with the learned potential PET-MAD and D3 (198 atoms): 531 s on 16 vCPUs (AMD EPYC).", "r²SCAN+rVV10 potentials and edges of a bulk crystal in our DFT code, 2 runs (2 to 3 atoms): 3 to 13 s each on 16 vCPUs (AMD EPYC, Intel Xeon).", "HSE06 band edges of a bulk crystal in our DFT code, 2 runs (2 to 3 atoms): 7 to 19 s each on 16 vCPUs (Intel Xeon).", "r²SCAN+rVV10 relaxation of a slab in our DFT code, 3 runs (66 to 198 atoms): 49 to 737 s each on 16 vCPUs (AMD EPYC, Intel Xeon).", "r²SCAN+rVV10 single point of a slab in our DFT code, 3 runs (66 to 198 atoms): 26 to 224 s each on 16 vCPUs (AMD EPYC)."]}